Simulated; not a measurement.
{"formula": "RaAuO2", "space_group": "C2/m", "property": "Bader charges", "method": {"name": "r²SCAN, with Bader's analysis of the density", "program": "our DFT code", "known_error": "In our tests on over 100 crystals, our DFT code's and VASP's mean charges of an element differed by 0.01 e in the median, and by about 0.3 e at most, in perchlorates, where our DFT code's match a calculation with all the electrons."}, "notes": ["Sites are numbered by element in the order of the structure's list, and are given only where an element's atoms differ by 0.05 e or more.", "A Bader charge is not an oxidation state: in a salt it's usually smaller, and in an alloy it also counts how the atoms share the space.", "Our own script averages the atoms' charges, and gives any maximum of the density on a bond between two like atoms of a non-metal or metalloid to those atoms.", "The values leave out spin–orbit coupling.", "The remaining notes are on the crystal's structure and ground state.", "Nearly all the compounds of Ra from which the hull is built are copies of like elements' compounds, so a missing competing phase is likelier than usual.", "In our tests on compounds of Rh, Ir, Pd, Pt or Au with oxygen or a halogen, the gap in r²SCAN was typically 30 to 50% narrower than HSE06's, which may itself be too wide."], "values": {"mean_charges_e": {"Ra": 1.61, "Au": 0.65, "O": -1.13}, "charges_of_unlike_sites_e": {"Au1": 1.01, "Au2": 0.29, "O1": -1.22, "O2": -1.04}, "mean_basin_volumes_Å3": {"Ra": 26.8, "Au": 23.2, "O": 13.5}}, "structure": {"cell": {"a": 7.457, "b": 10.336, "c": 3.995, "beta": 90.29}, "sites": [["Ra", "4e", 0.25, 0.25, 0], ["Au", "2c", 0, 0, 0.5], ["Au", "2d", 0, 0.5, 0.5], ["O", "4h", 0, 0.195, 0.5], ["O", "4i", 0.2523, 0, 0.706]], "relaxed_in": "r²SCAN", "starting_structure": "a guess, made by putting other elements into another crystal's structure, with its cell estimated from like compounds, by learned potentials and a fit to DFT's volumes"}, "ground_state": {"method": "r²SCAN", "program": "our DFT code", "energy_above_hull_meV_per_atom": 35, "magnetic_order": "none"}, "run_times": {"this_property": ["Our DFT code, r²SCAN single point with Bader charges (8 atoms, 250 k-points): 25 s on 4 vCPUs (Intel Xeon)."]}}